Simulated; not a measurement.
{"series": "Core-level shifts of the host's atoms around a guest on a site of La in rhombohedral LaAlO₃", "what_changes": "the guest and the charge, and with them at times the shape or the kind of site", "about": "These values are gathered from the members' own records, and the series may have further members that aren't given here. A pair of members is compared in the methods that have both. The methods disagree on it if two put it in opposite orders, each by more than any stated margin, and it's otherwise too close to tell if one is within that margin. Signs are counted likewise. A percentage is null where the mean size is within the margin. Agreement between methods doesn't show that they're right.", "quantities": [{"quantity": "the O 1s shift of any O that is bonded to H, or else of the defect's own O, or else of the one whose bonds it changes most, or if our count of bonds finds none, of the one within 5.5 Å that has the largest initial-state shift, against its own site in the perfect crystal (or, if it's on none, the mean of the sites), in eV", "methods_and_checks": ["Each is a ΔSCF shift in VASP, with a whole core hole, on r²SCAN's structure in a cell of 160 sites, and is positive for a higher binding energy. A small v is a vacancy. This method missed its lab check: r²SCAN's shifts of hosts' atoms were a mean 56% off those measured for the same bonds at surfaces, at interfaces and in films, mostly too large at charged defects and too small at neutral ones, and its shifts of guests were 89% off. That of Si–H in silicon had the wrong sign, and no metal's line was checked."], "members": [{"member": "Ca_La(-1)", "note": "The O is on or near a site of its own, 2.5 Å from the nearest part of the defect, and has 2 Al at 1.89 Å, 1 Ca at 2.50 Å and 3 La at 2.65 to 2.86 Å.", "r²SCAN": -0.21, "HSE06": -0.23, "PBEsol": -0.21}, {"member": "Sr_La(-1)", "note": "The O is on or near a site of its own, 2.6 Å from the nearest part of the defect, and has 2 Al at 1.89 Å, 1 Sr at 2.58 Å and 3 La at 2.66 to 2.78 Å.", "r²SCAN": -0.22, "HSE06": -0.24, "PBEsol": -0.21}], "agreement": {"margin": 0.1, "all methods": {"on_each_member's_sign": {"agree": 2, "disagree": 0}, "on_each_pair's_order": {"agree": 0, "disagree": 0, "too_close_to_tell": 1}}, "HSE06 against r²SCAN": {"on_each_member's_sign": {"agree": 2, "disagree": 0}, "on_each_pair's_order": {"agree": 0, "disagree": 0, "too_close_to_tell": 1}, "mean_difference": -0.02, "mean_absolute_difference_as_percent_of_the_mean_size": 9.3, "mean_absolute_difference_in_changes_between_members_as_percent_of_their_mean_size": null}, "PBEsol against r²SCAN": {"on_each_member's_sign": {"agree": 2, "disagree": 0}, "on_each_pair's_order": {"agree": 0, "disagree": 0, "too_close_to_tell": 1}, "mean_difference": 0.005, "mean_absolute_difference_as_percent_of_the_mean_size": 2.3, "mean_absolute_difference_in_changes_between_members_as_percent_of_their_mean_size": null}}}, {"quantity": "the Al 2p shift of the defect's own Al, or else of the one whose bonds it changes most, or if our count of bonds finds none, of the one within 5.5 Å that has the largest initial-state shift, against its own site in the perfect crystal (or, if it's on none, the mean of the sites), in eV", "methods_and_checks": ["Each is a ΔSCF shift in VASP, with a whole core hole, on r²SCAN's structure in a cell of 160 sites, and is positive for a higher binding energy. A small v is a vacancy. This method missed its lab check: r²SCAN's shifts of hosts' atoms were a mean 56% off those measured for the same bonds at surfaces, at interfaces and in films, mostly too large at charged defects and too small at neutral ones, and its shifts of guests were 89% off. That of Si–H in silicon had the wrong sign, and no metal's line was checked. In our tests on a few gas molecules, the frozen core of this PAW file for Al put two Al 2p shifts a mean 0.15 eV (12%) off all-electron ΔSCF's in PySCF."], "members": [{"member": "Ca_La(-1)", "note": "The Al is on or near a site of its own, 3.3 Å from the nearest part of the defect, and has 6 O at 1.89 to 1.92 Å. It was chosen for its initial-state shift.", "r²SCAN": -0.13, "HSE06": -0.13, "PBEsol": -0.12}, {"member": "Sr_La(-1)", "note": "The Al is on or near a site of its own, 3.3 Å from the nearest part of the defect, and has 6 O at 1.89 to 1.92 Å. It was chosen for its initial-state shift.", "r²SCAN": -0.1, "HSE06": -0.1, "PBEsol": -0.09}], "agreement": {"margin": 0.1, "all methods": {"on_each_member's_sign": {"agree": 1, "disagree": 0, "too_close_to_tell": 1}, "on_each_pair's_order": {"agree": 0, "disagree": 0, "too_close_to_tell": 1}}, "HSE06 against r²SCAN": {"on_each_member's_sign": {"agree": 1, "disagree": 0, "too_close_to_tell": 1}, "on_each_pair's_order": {"agree": 0, "disagree": 0, "too_close_to_tell": 1}, "mean_difference": 0.0, "mean_absolute_difference_as_percent_of_the_mean_size": 0.0, "mean_absolute_difference_in_changes_between_members_as_percent_of_their_mean_size": null}, "PBEsol against r²SCAN": {"on_each_member's_sign": {"agree": 1, "disagree": 0, "too_close_to_tell": 1}, "on_each_pair's_order": {"agree": 0, "disagree": 0, "too_close_to_tell": 1}, "mean_difference": 0.01, "mean_absolute_difference_as_percent_of_the_mean_size": 8.7, "mean_absolute_difference_in_changes_between_members_as_percent_of_their_mean_size": null}}}]}